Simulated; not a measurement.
{"formula": "AgGaP2S6", "space_group": "Pbca", "property": "effective masses", "method": {"name": "r²SCAN+rVV10 without spin–orbit coupling or phonons, as the bare bands' conductivity masses, averaged over each edge's carriers at 300 K", "program": "The DFT code and BoltzTraP2 26.3.1", "known_error": "We have no test on bands as narrow as its holes', whose masses depend strongly on the functional, and whose real carriers often hop as small polarons, while in our tests the electrons' masses of 12 semiconductors were 8% off HSE06's."}, "notes": ["The layers lie in the ab plane.", "A carrier's mass is the harmonic mean over directions.", "The distance to the next band is the least at one k-point, among the states within 0.1 eV of the edge.", "The remaining notes are on the crystal's structure and ground state.", "r²SCAN+rVV10 puts Cu's and Ag's filled d levels too high, so such a compound's gap is typically 0.6 to 1.1 eV too narrow, and can close."], "values": {"electron_mass_mₑ": 0.63, "electron_masses_by_direction_mₑ": {"along b": 0.4, "along c": 0.76, "along a": 1.1}, "electron_mass_within_layers_mₑ": 0.58, "electron_density_of_states_mass_mₑ": 0.63, "effective_density_of_conduction_states_at_300_K_per_cm3": 1.3e+19, "conduction_bottom_at": "Γ", "distance_to_the_next_conduction_band_eV": 0.04, "hole_mass_mₑ": 6.4, "hole_masses_by_direction_mₑ": {"along a": 2.9, "along b": 13, "along c": 22}, "hole_mass_within_layers_mₑ": 4.8, "hole_density_of_states_mass_mₑ": 8.8, "effective_density_of_valence_states_at_300_K_per_cm3": 6.6e+20, "valence_top_at": "Γ", "distance_to_the_next_valence_band_eV": 0.0}, "structure": {"cell": {"a": 7.222, "b": 11.534, "c": 21.691}, "sites": [["Ag", "8c", 0.1818, 0.1197, 0.0202], ["Ga", "8c", 0.2294, 0.6398, 0.8423], ["P", "8c", 0.0388, 0.5947, 0.3428], ["P", "8c", 0.2357, 0.1241, 0.4142], ["S", "8c", 0.0215, 0.2429, 0.6918], ["S", "8c", 0.0479, 0.2287, 0.3704], ["S", "8c", 0.124, 0.5388, 0.9287], ["S", "8c", 0.1594, 0.6833, 0.4932], ["S", "8c", 0.1727, 0.0124, 0.1199], ["S", "8c", 0.1747, 0.4997, 0.2757]], "relaxed_in": "r²SCAN+rVV10", "starting_structure": "a guess, made by putting other elements into another crystal's structure, and relaxing or resizing it with learned potentials"}, "ground_state": {"method": "r²SCAN+rVV10", "program": "dft", "energy_above_hull_meV_per_atom": 0, "magnetic_order": "none"}, "run_times": {"this_property": ["r²SCAN+rVV10 single point with band energies, 8 runs (80 atoms, 6 k-points): from 43 s (bands at 12 k-points) to 9.2 min (bands at 160 k-points) on 16 vCPUs (Intel Xeon), summing to 41 min.", "BoltzTraP2, band interpolation and Boltzmann transport (80 atoms, 24 bands, 298 irreducible k-points): 6 s on 4 vCPUs (Intel Xeon).", "Together these used 11 vCPU-hours."]}}